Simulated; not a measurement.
{"material": "Pm-3m ErMg(110) on Pnma SrCaGe(001)", "family": "metals on semiconductors and insulators", "design": {"substrate": "SrCaGe", "film": "ErMg", "fit": 1}, "method": "One abrupt interface between two stoichiometric slabs in vacuum, at 0 K, with the film strained to the substrate. Indices are on the axes of each space group's standard setting. Each crystal was relaxed beforehand in r²SCAN+rVV10 in VASP. The learned potential PET-MAD ranked its faces and endings, and with D3 chose the arrangement, and but for magnetic metals and some other magnets set the film's thinning and inner displacements and each slab's far face, which DFT holds as they are. r²SCAN+rVV10 in our DFT code (PAW, 480 eV, dipole correction) relaxed up to 6 Å on each side of the interface, and the same atoms of each slab alone, for up to three pairs of endings. The values are those of the pair with the highest work of separation less the cost of its two cuts, which is the potential's less what the bare slabs gain in DFT. Band edges are those of the unstrained bulk crystals in HSE06, plus any spin–orbit shift from r²SCAN in VASP, lined up by the atoms' potentials in each slab's middle, and followed to the interface along any field there.", "check_against_measurements": {"summary": "The barriers were compared with published measurements on 249 pairs, whatever face was measured and with a pair's two barriers related by its measured gap, and were 0.45 eV off for electrons and 0.53 for holes (root mean square), with the largest misses on wide gaps. Their differences between two substrates under one metal beat predicting none, though for electrons only narrowly without the gaps of over 5 eV, but those between two metals on one substrate didn't: they were 0.44 eV off against 0.38, though 70% of those measured at 0.2 eV or more had the right sign. The works were compared with those of 62 pairs, mostly from liquid drops on ceramics or glass and then raised by 28% (the median by which the solid metals' calculated surface energies exceed their liquids' measured surface tensions), and were 0.76 J/m² too high on average, most of all on nitrides, SiC and diamond, and their differences were worse than predicting none (1.04 against 0.54 J/m²). The dipole is unchecked. Where two metals' barriers were calculated to differ by 0.65 eV or more, the measured difference was typically a third of that, so a ranking of metals is the calculation's, and may not hold in real contacts. The 25 electron barriers that were calculated at 0.6 eV or less, with 1.5 eV or more for holes, were 0.5 eV too low on average. About a fifth of the library was added after this comparison: most of its magnets, ordered alloys and semimetals, every crystal of over 24 atoms, and those with Pr, Nd or a noble gas. Eleven electron barriers with those metals, seven of them Cr's, were then 0.77 eV off, or 0.43 without Cr on BN, which was 2.2 eV too low. Three more were stopped unfinished.", "properties": {"electron barrier": {"bar": "missed, with an error in a change of substrate of 0.63 eV, against a bar of 0.40 and 1.31 for predicting no change", "least_change_taken_as_resolved": "0.65 eV"}, "hole barrier": {"bar": "missed, with an error in a change of substrate of 0.80 eV, against a bar of 0.40 and 1.71 for predicting no change", "least_change_taken_as_resolved": "0.8 eV"}}, "failed": {"a barrier's change between two metals on one substrate": "an error of 0.44 eV, against a bar of 0.40 and 0.38 for predicting no change", "work of separation": "an error in a change of 1.04 J/m², against a bar of 0.45 and 0.54 for predicting no change"}}, "known_limit": "Against measurements of liquid metals on crystals with a gap, this method's works of separation did worse than predicting no change. They are those of ideal, clean faces, and can be many times the measured ones, above all on diamond, SiC and nitrides. Where our DFT code holds a lanthanide's 4f shell in the core, it uses pslibrary's PAW files with an added f projector. That projector was set by agreement with VASP, so a repeat in VASP isn't wholly independent.", "warnings": ["The 4f electrons of Er are held in the core, as for a trivalent atom, by pslibrary's PAW files with an added f projector that was set by agreement with VASP.", "Nothing tests how far the two crystals would react in time, or whether this interface could be grown. Other faces, endings or oxygen contents can give very different values."], "substrate": {"formula": "SrCaGe", "space_group": "Pnma", "lattice_lengths_A": [8.089, 4.923, 9.116], "face": "(001)", "cells_in_the_ending": 1, "outer_planes_before_relaxing": "Sr, CaGe at 0.8 Å, CaGe at 2.5 Å", "on_the_relaxed_bare_face": "each element's outermost atom lies at a depth of 0.0 Å for Sr, 0.8 Å for Ca and 0.8 Å for Ge", "hse06_gap_eV": 0.86, "r2scan_rvv10_gap_without_spin_orbit_coupling_eV": 0.73, "spin_orbit_coupling_included": true, "bare_ionisation_energy_eV": 2.68, "bare_electron_affinity_eV": 1.82}, "film": {"formula": "ErMg", "space_group": "Pm-3m", "lattice_lengths_A": [3.749, 3.749, 3.749], "face": "(110)", "cells_in_the_ending": 1, "outer_planes_before_relaxing": "ErMg, ErMg at 2.7 Å", "on_the_relaxed_bare_face": "each element's outermost atom lies at a depth of 0.0 Å for Mg and 0.2 Å for Er", "note": "The lattice lengths are the unstrained crystal's, and the bare levels the strained film's.", "bare_work_function_eV": 3.8}, "fit": "8 cells of ErMg(110) on 4 of SrCaGe(001), with [1-11] along [1-20], in 159.3 Å² and 200 atoms; the film is strained by +2.6% and −2.3% in the plane and −0.7% along its normal", "values": {"electron_barrier_eV": 0.23, "hole_barrier_eV": 0.63, "work_of_separation_J_per_m2": 1.23, "shortest_distance_across_A": 2.88, "interface_dipole_eV": 1.75}, "standard_errors": {}, "definitions": {"electron_barrier_eV": "The substrate's conduction edge less the Fermi level.", "hole_barrier_eV": "The Fermi level less the substrate's valence edge.", "work_of_separation_J_per_m2": "The energy to part the interface into two relaxed slabs, with the film still strained.", "shortest_distance_across_A": "The shortest distance between an atom of the substrate and one of the film.", "interface_dipole_eV": "How far joining raises the film's levels against the substrate's, from where a common vacuum level puts them."}, "search": ["the learned potential PET-MAD, with D3's dispersion, relaxed 32 placings, and has a work of separation of 1.24 J/m² for this one", "SrCaGe ends, before relaxing and in one cell of its face, in Sr, CaGe at 0.8 Å, CaGe at 2.5 Å", "ErMg ends, before relaxing and in one cell of its face, in ErMg, ErMg at 2.7 Å", "the potential has no spin, and was given Y in place of Er"], "other_endings": [], "bonding": "shortest distance across 2.88 Å (Mg–Ge, the film's atom first); contacts within 1.17 times their covalent radii and 0.7 Å of both atoms' shortest: Mg–Ge 1.9 per nm² at 2.88–3.05 Å, Er–Ge 3.8 per nm² at 2.95–3.32 Å, Mg–Sr 5.0 per nm² at 3.19–3.77 Å, Mg–Ca 1.9 per nm² at 3.20–3.57 Å, Er–Ca 1.9 per nm² at 3.34–3.79 Å, Er–Sr 3.8 per nm² at 3.34–3.67 Å", "structure": {"cell_A": [[9.845, 8.089, 0.0], [-9.845, 8.089, 0.0], [0.0, 0.0, 48.0]], "symbols": "Sr Ge Ca Ca Ge Sr Sr Ge Ca Ca Ge Sr Sr Ge Ca Ca Ge Sr Sr Ge Ca Ca Ge Sr Sr Ge Ca Ca Ge Sr Sr Ge Ca Ca Ge Sr Sr Ge Ca Ca Ge Sr Sr Ge Ca Ca Ge Sr Sr Ge Ca Ca Ge Sr Sr Ge Ca Ca Ge Sr Sr Ge Ca Ca Ge Sr Sr Ge Ca Ca Ge Sr Sr Ge Ca Ca Ge Sr Sr Ge Ca Ca Ge Sr Sr Ge Ca Ca Ge Sr Sr Ge Ca Ca Ge Sr Sr Ge Ca Ca Ge Sr Sr Ge Ca Ca Ge Sr Sr Ge Ca Ca Ge Sr Sr Ge Ca Ca Ge Sr Er Mg Er Mg Er Mg Er Mg Er Mg Er Mg Er Mg Er Mg Er Mg Er Mg Er Mg Er Mg Er Mg Er Mg Er Mg Er Mg Er Mg Er Mg Er Mg Er Mg Er Mg Er Mg Er Mg Er Mg Er Mg Er Mg Er Mg Er Mg Er Mg Er Mg Er Mg Er Mg Er Mg Er Mg Er Mg Er Mg Er Mg Er Mg Er Mg Er Mg", "substrate_atoms": 120, "positions_from_the_learned_potential_A": [[-1.23, 11.81, 6.84], [-3.69, 10.06, 7.67], [6.15, 7.1, 7.65], [-1.23, 9.22, 9.14], [-1.24, 14.23, 9.27], [-3.69, 12.03, 10.07], [6.15, 7.97, 11.34], [-1.23, 10.25, 12.03], [-1.23, 13.33, 12.32], [-3.69, 10.94, 13.67], [6.15, 5.93, 13.96], [-1.23, 8.26, 14.63], [-1.23, 12.31, 15.92], [-3.69, 9.98, 16.59], [6.15, 6.89, 16.88], [-1.23, 9.28, 18.23], [-1.23, 14.29, 18.52], [-3.69, 11.96, 19.18], [6.15, 7.91, 20.48], [-1.23, 10.25, 21.14], [-1.23, 13.33, 21.43], [-3.69, 10.94, 22.79], [6.15, 5.93, 23.08], [-1.19, 8.24, 23.72], [-1.24, 12.32, 24.89], [-3.78, 9.87, 25.61], [6.2, 7.01, 26.08], [-1.41, 9.3, 27.36], [-1.25, 14.09, 27.82], [-3.79, 12.04, 27.83], [3.69, 3.72, 6.84], [1.23, 1.97, 7.67], [1.23, 7.1, 7.65], [-6.15, 9.22, 9.14], [3.69, 6.14, 9.27], [1.23, 3.94, 10.07], [1.23, 7.97, 11.34], [-6.15, 10.25, 12.03], [3.69, 5.24, 12.32], [1.23, 2.85, 13.67], [1.23, 5.93, 13.96], [-6.15, 8.26, 14.63], [3.69, 4.22, 15.92], [1.23, 1.89, 16.59], [1.23, 6.89, 16.88], [-6.15, 9.28, 18.23], [3.69, 6.2, 18.52], [1.23, 3.87, 19.18], [1.23, 7.91, 20.48], [-6.15, 10.25, 21.14], [3.69, 5.24, 21.43], [1.23, 2.85, 22.79], [1.23, 5.93, 23.08], [-6.16, 8.27, 23.73], [3.65, 4.25, 24.94], [1.22, 1.81, 25.67], [1.23, 7.15, 26.46], [-6.2, 9.16, 27.44], [3.82, 6.28, 27.77], [1.29, 4.04, 27.92], [3.69, 11.81, 6.84], [1.23, 10.06, 7.67], [-8.62, 7.1, 7.65], [3.69, 9.22, 9.14], [-6.16, 6.14, 9.27], [1.23, 12.03, 10.07], [-8.61, 7.97, 11.34], [3.69, 10.25, 12.03], [-6.15, 5.24, 12.32], [1.23, 10.94, 13.67], [1.23, 14.02, 13.96], [3.69, 8.26, 14.63], [3.69, 12.31, 15.92], [1.23, 9.98, 16.59], [1.23, 14.98, 16.88], [3.69, 9.28, 18.23], [-6.15, 6.2, 18.52], [1.23, 11.96, 19.18], [-8.61, 7.91, 20.48], [3.69, 10.25, 21.14], [-6.15, 5.24, 21.43], [1.23, 10.94, 22.79], [1.23, 14.02, 23.08], [3.65, 8.24, 23.77], [3.67, 12.31, 24.9], [1.19, 9.91, 25.55], [1.22, 15.01, 26.17], [3.82, 9.41, 27.43], [-6.18, 5.84, 27.78], [1.13, 11.86, 27.84], [-1.23, 3.72, 6.84], [6.15, 10.06, 7.67], [-3.7, 7.1, 7.65], [-1.23, 1.13, 9.14], [-1.24, 6.14, 9.27], [-3.69, 3.94, 10.07], [-3.69, 7.97, 11.34], [-1.23, 2.16, 12.03], [-1.23, 5.24, 12.32], [6.15, 10.94, 13.67], [-3.69, 5.93, 13.96], [8.61, 8.26, 14.63], [-1.23, 4.22, 15.92], [6.15, 9.98, 16.59], [-3.69, 6.89, 16.88], [-1.23, 1.19, 18.23], [-1.23, 6.2, 18.52], [-3.69, 3.87, 19.18], [-3.69, 7.91, 20.48], [-1.23, 2.16, 21.14], [-1.23, 5.24, 21.43], [6.15, 10.94, 22.79], [-3.69, 5.93, 23.08], [8.63, 8.29, 23.73], [-1.15, 4.22, 24.94], [6.22, 9.89, 25.54], [-3.71, 6.98, 26.16], [-1.21, 1.08, 27.49], [-1.24, 6.16, 28.12], [-3.58, 3.89, 27.73], [-1.88, 3.51, 41.05], [5.51, 9.57, 41.16], [7.35, 9.07, 38.52], [-3.72, 4.02, 38.45], [-1.87, 3.52, 35.81], [5.51, 9.58, 35.81], [7.33, 9.09, 33.21], [-3.77, 3.98, 33.08], [-1.73, 3.85, 30.55], [5.77, 9.69, 30.48], [6.74, 6.54, 41.05], [4.28, 4.52, 41.16], [-3.72, 12.1, 38.52], [4.9, 7.05, 38.45], [6.74, 6.55, 35.81], [4.28, 4.53, 35.81], [-3.71, 12.17, 33.0], [4.93, 7.06, 33.03], [6.73, 6.53, 30.18], [3.99, 4.58, 30.33], [4.28, 12.61, 41.05], [1.82, 10.58, 41.16], [3.66, 10.08, 38.52], [2.43, 13.12, 38.45], [4.28, 12.62, 35.81], [1.82, 10.59, 35.81], [3.66, 10.04, 33.17], [2.43, 13.08, 33.09], [4.04, 12.43, 30.39], [1.56, 10.42, 30.67], [3.05, 7.55, 41.05], [0.59, 5.53, 41.16], [2.43, 5.03, 38.52], [1.2, 8.06, 38.45], [3.05, 7.56, 35.81], [0.59, 5.54, 35.81], [2.5, 5.0, 33.21], [1.2, 8.04, 33.04], [3.16, 7.63, 30.33], [0.83, 5.52, 30.77], [1.82, 2.49, 41.05], [9.2, 8.56, 41.16], [-8.64, 8.06, 38.52], [-0.03, 3.01, 38.45], [1.82, 2.5, 35.81], [9.2, 8.57, 35.81], [-8.57, 8.02, 33.12], [-0.04, 3.01, 33.18], [1.92, 2.24, 30.8], [-0.82, 0.74, 30.68], [0.59, 13.62, 41.05], [-1.88, 11.6, 41.16], [-0.03, 11.09, 38.52], [-1.26, 14.13, 38.45], [0.59, 13.63, 35.81], [-1.87, 11.6, 35.81], [-0.06, 11.13, 33.19], [-1.29, 14.2, 33.07], [0.48, 13.95, 30.37], [-1.6, 11.45, 30.39], [-0.65, 8.56, 41.05], [-3.11, 6.54, 41.16], [-1.26, 6.04, 38.52], [-2.49, 9.07, 38.45], [-0.64, 8.57, 35.81], [-3.1, 6.55, 35.81], [-1.32, 6.06, 33.22], [-2.48, 9.12, 33.21], [-0.82, 8.22, 30.49], [-3.52, 6.62, 29.92], [-4.34, 9.57, 41.05], [-6.8, 7.55, 41.16], [-4.95, 7.05, 38.52], [-6.18, 10.08, 38.45], [-4.33, 9.58, 35.81], [-6.79, 7.56, 35.81], [-4.91, 7.03, 33.0], [-6.1, 10.07, 33.34], [-4.34, 9.73, 30.68], [-6.59, 7.42, 30.23]], "relaxed_positions_A": [[-1.23, 11.81, 6.84], [-3.69, 10.06, 7.67], [6.15, 7.1, 7.65], [-1.23, 9.22, 9.14], [-1.24, 14.23, 9.27], [-3.69, 12.03, 10.07], [6.15, 7.97, 11.34], [-1.23, 10.25, 12.03], [-1.23, 13.33, 12.32], [-3.69, 10.94, 13.67], [6.15, 5.93, 13.96], [-1.23, 8.26, 14.63], [-1.23, 12.31, 15.92], [-3.69, 9.98, 16.59], [6.15, 6.89, 16.88], [-1.23, 9.28, 18.23], [-1.23, 14.29, 18.52], [-3.69, 11.96, 19.18], [6.15, 7.91, 20.48], [-1.23, 10.25, 21.14], [-1.23, 13.33, 21.43], [-3.69, 10.94, 22.79], [6.15, 5.93, 23.08], [-1.16, 8.24, 23.74], [-1.24, 12.31, 24.91], [-3.77, 9.85, 25.58], [6.22, 6.99, 26.09], [-1.45, 9.24, 27.42], [-1.25, 14.1, 27.85], [-3.77, 11.98, 27.87], [3.69, 3.72, 6.84], [1.23, 1.97, 7.67], [1.23, 7.1, 7.65], [-6.15, 9.22, 9.14], [3.69, 6.14, 9.27], [1.23, 3.94, 10.07], [1.23, 7.97, 11.34], [-6.15, 10.25, 12.03], [3.69, 5.24, 12.32], [1.23, 2.85, 13.67], [1.23, 5.93, 13.96], [-6.15, 8.26, 14.63], [3.69, 4.22, 15.92], [1.23, 1.89, 16.59], [1.23, 6.89, 16.88], [-6.15, 9.28, 18.23], [3.69, 6.2, 18.52], [1.23, 3.87, 19.18], [1.23, 7.91, 20.48], [-6.15, 10.25, 21.14], [3.69, 5.24, 21.43], [1.23, 2.85, 22.79], [1.23, 5.93, 23.08], [-6.17, 8.28, 23.73], [3.64, 4.28, 24.95], [1.25, 1.81, 25.63], [1.23, 7.18, 26.68], [-6.19, 9.12, 27.48], [3.85, 6.25, 27.82], [1.35, 3.91, 27.98], [3.69, 11.81, 6.84], [1.23, 10.06, 7.67], [-8.62, 7.1, 7.65], [3.69, 9.22, 9.14], [-6.16, 6.14, 9.27], [1.23, 12.03, 10.07], [-8.61, 7.97, 11.34], [3.69, 10.25, 12.03], [-6.15, 5.24, 12.32], [1.23, 10.94, 13.67], [1.23, 14.02, 13.96], [3.69, 8.26, 14.63], [3.69, 12.31, 15.92], [1.23, 9.98, 16.59], [1.23, 14.98, 16.88], [3.69, 9.28, 18.23], [-6.15, 6.2, 18.52], [1.23, 11.96, 19.18], [-8.61, 7.91, 20.48], [3.69, 10.25, 21.14], [-6.15, 5.24, 21.43], [1.23, 10.94, 22.79], [1.23, 14.02, 23.08], [3.62, 8.24, 23.78], [3.66, 12.3, 24.92], [1.18, 9.88, 25.54], [1.21, 15.01, 26.17], [3.85, 9.37, 27.46], [-6.23, 5.82, 27.82], [1.11, 11.79, 27.88], [-1.23, 3.72, 6.84], [6.15, 10.06, 7.67], [-3.7, 7.1, 7.65], [-1.23, 1.13, 9.14], [-1.24, 6.14, 9.27], [-3.69, 3.94, 10.07], [-3.69, 7.97, 11.34], [-1.23, 2.16, 12.03], [-1.23, 5.24, 12.32], [6.15, 10.94, 13.67], [-3.69, 5.93, 13.96], [8.61, 8.26, 14.63], [-1.23, 4.22, 15.92], [6.15, 9.98, 16.59], [-3.69, 6.89, 16.88], [-1.23, 1.19, 18.23], [-1.23, 6.2, 18.52], [-3.69, 3.87, 19.18], [-3.69, 7.91, 20.48], [-1.23, 2.16, 21.14], [-1.23, 5.24, 21.43], [6.15, 10.94, 22.79], [-3.69, 5.93, 23.08], [8.64, 8.3, 23.72], [-1.12, 4.24, 24.96], [6.24, 9.9, 25.54], [-3.72, 6.94, 26.15], [-1.19, 1.1, 27.5], [-1.24, 6.13, 28.28], [-3.59, 3.87, 27.78], [-1.88, 3.52, 40.97], [5.5, 9.59, 41.09], [7.35, 9.09, 38.44], [-3.72, 4.03, 38.38], [-1.87, 3.53, 35.73], [5.51, 9.6, 35.73], [7.34, 9.09, 33.17], [-3.78, 3.99, 33.07], [-1.77, 3.8, 30.59], [5.71, 9.69, 30.49], [6.74, 6.56, 40.97], [4.27, 4.53, 41.09], [-3.73, 12.12, 38.44], [4.89, 7.07, 38.38], [6.74, 6.57, 35.73], [4.28, 4.54, 35.73], [-3.71, 12.2, 32.92], [4.91, 7.07, 33.02], [6.73, 6.55, 30.21], [4.04, 4.57, 30.36], [4.27, 12.62, 40.97], [1.81, 10.6, 41.09], [3.66, 10.1, 38.44], [2.43, 13.13, 38.38], [4.28, 12.63, 35.73], [1.82, 10.61, 35.73], [3.67, 10.06, 33.17], [2.43, 13.14, 33.06], [4.05, 12.49, 30.39], [1.63, 10.36, 30.68], [3.04, 7.57, 40.97], [0.58, 5.55, 41.09], [2.43, 5.04, 38.44], [1.2, 8.08, 38.38], [3.05, 7.58, 35.73], [0.59, 5.55, 35.73], [2.48, 5.02, 33.11], [1.2, 8.07, 33.03], [3.16, 7.59, 30.36], [0.71, 5.59, 30.7], [1.81, 2.51, 40.97], [9.2, 8.58, 41.09], [-8.65, 8.08, 38.44], [-0.03, 3.02, 38.38], [1.82, 2.52, 35.73], [9.2, 8.59, 35.73], [-8.57, 8.06, 33.09], [-0.07, 3.02, 33.18], [1.92, 2.32, 30.87], [-0.73, 0.76, 30.65], [0.58, 13.63, 40.97], [-1.88, 11.61, 41.09], [-0.03, 11.11, 38.44], [-1.26, 14.15, 38.38], [0.59, 13.64, 35.73], [-1.87, 11.62, 35.73], [-0.03, 11.16, 33.16], [-1.27, 14.2, 33.05], [0.48, 13.98, 30.38], [-1.64, 11.48, 30.44], [-0.65, 8.58, 40.97], [-3.11, 6.56, 41.09], [-1.26, 6.06, 38.44], [-2.49, 9.09, 38.38], [-0.64, 8.59, 35.73], [-3.1, 6.57, 35.73], [-1.34, 6.09, 33.19], [-2.47, 9.18, 33.2], [-0.84, 8.33, 30.58], [-3.47, 6.64, 30.02], [-4.34, 9.59, 40.97], [-6.8, 7.57, 41.09], [-4.96, 7.07, 38.44], [-6.18, 10.1, 38.38], [-4.34, 9.6, 35.73], [-6.8, 7.58, 35.73], [-4.89, 7.07, 32.98], [-6.1, 10.11, 33.3], [-4.32, 9.74, 30.72], [-6.64, 7.49, 30.32]], "largest_force_eV_per_A": 0.05}, "run_times": ["structure search with the learned potential PET-MAD and D3 (200 atoms): 157 s on 16 vCPUs (AMD EPYC).", "r²SCAN+rVV10 potentials and edges of a bulk crystal in our DFT code (12 atoms): 16 s on 16 vCPUs (AMD EPYC).", "HSE06 band edges of a bulk crystal in our DFT code (12 atoms): 9 s on 16 vCPUs (AMD EPYC).", "r²SCAN+rVV10 relaxation of a slab in our DFT code, 3 runs (80 to 200 atoms): 163 to 1,586 s each on 16 vCPUs (Intel Xeon).", "r²SCAN+rVV10 single point of a slab in our DFT code, 2 runs (120 to 200 atoms): 137 to 1,228 s each on 60 vCPUs (AMD EPYC, Intel Xeon).", "r²SCAN+rVV10 single point of a slab in our DFT code (80 atoms): 157 s on 16 vCPUs (Intel Xeon)."]}